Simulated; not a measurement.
{"material": "P4/nmm PbBrF(001) on Pn-3m Cu₂O(110)", "family": "junctions of semiconductors and insulators", "design": {"substrate": "Cu2O", "film": "PbBrF", "fit": 1}, "method": "One abrupt interface between two stoichiometric slabs in vacuum, at 0 K, with the film strained to the substrate. Indices are on the axes of each space group's standard setting. Each crystal was relaxed beforehand in r²SCAN+rVV10 in VASP. The learned potential PET-MAD ranked its faces and endings, and with D3 chose the arrangement, and but for magnetic metals and some other magnets set the film's thinning and inner displacements and each slab's far face, which DFT holds as they are. r²SCAN+rVV10 in our DFT code (PAW, 480 eV, dipole correction) relaxed up to 6 Å on each side of the interface, and the same atoms of each slab alone, for up to three pairs of endings. The values are those of the pair with the highest work of separation less the cost of its two cuts, which is the potential's less what the bare slabs gain in DFT. That pair's bare substrate is then looked up in a table, made once beforehand, of the slabs that this library's calculations relaxed for the same cut of that face. The lowest in the same cell and on the same k-mesh is taken, unless one on another mesh, or in a smaller cell that tiles this one, is clearly lower. Any with more paired anions is passed over. The table's slab is run as it stands, in this cell and on this k-mesh, and here it's 0.19 J/m² lower than the search's own. So the work of separation, the substrate's bare levels and the dipole are that slab's. The bare film is the search's own, and may not be its lowest. The film is then joined to that slab again, as it is wherever under 0.5 J/m² of work is left. On that build the new cell ends within 0.05 J/m² of the first, so the first is reported, with none of its values from that build. The field that carries the joined cell's band edges to the interface is still fitted with the search's own slab. Band edges are those of the unstrained bulk crystals in HSE06, plus any spin–orbit shift, lined up by the atoms' potentials in each slab's middle, and followed to the interface along any field there. The spin–orbit shifts of PbBrF are HSE06's own, on that build. They're how far the whole zone's edges move, against the mean potential, when the coupling is turned on. The spin–orbit shifts of Cu₂O are from r²SCAN in VASP.", "check_against_measurements": {"summary": "The valence offsets were compared with published measurements on 103 pairs, whatever face was measured, and the conduction offsets on 40, many of them derived from measured gaps. They were 0.91 and 0.93 eV off (root mean square). Half of the valence offsets were within 0.38 eV, but 19 missed by over 1 eV, and the worst by 3.9 eV. Sorted afterwards, those with a face that is said to be made neutral by a partly filled plane, or with a warning of a field, did no better than predicting no change, and those with a gap of over 6 eV were about 1.2 eV off. The work and the dipole are unchecked. About a fifth of the library was added after this comparison: most of its magnets, ordered alloys and semimetals, every crystal of over 24 atoms, and those with Pr, Nd or a noble gas.", "properties": {"valence offset": {"bar": "missed, with a mean error in a change of 0.92 eV, against a bar of 0.35 and 1.76 for predicting no change", "least_change_taken_as_resolved": "0.95 eV"}, "conduction offset": {"bar": "missed, with a mean error in a change of 0.70 eV, against a bar of 0.35 and 1.42 for predicting no change", "least_change_taken_as_resolved": "0.95 eV"}}}, "warnings": ["Nothing tests how far the two crystals would react in time, or whether this interface could be grown. Other faces, endings or oxygen contents can give very different values."], "caution": "Some of these results are doubtful; see the notes after them.", "substrate": {"formula": "Cu2O", "space_group": "Pn-3m", "lattice_lengths_A": [4.24, 4.24, 4.24], "face": "(110)", "cells_in_the_ending": 1, "outer_planes_before_relaxing": "Cu, Cu₂O₂ at 1.5 Å, Cu₂ at 3.0 Å (the cut goes through a plane of Cu₂, and leaves it partly filled, with Cu)", "on_the_relaxed_bare_face": "each element's outermost atom lies at a depth of 0.0 Å for O and 0.6 Å for Cu", "hse06_gap_eV": 1.95, "r2scan_rvv10_gap_without_spin_orbit_coupling_eV": 0.79, "spin_orbit_coupling_included": true, "bare_ionisation_energy_eV": null, "bare_electron_affinity_eV": null}, "film": {"formula": "PbBrF", "space_group": "P4/nmm", "lattice_lengths_A": [4.174, 4.174, 7.55], "face": "(001)", "cells_in_the_ending": 1, "outer_planes_before_relaxing": "Br, Pb at 1.2 Å, F₂ at 2.6 Å", "on_the_relaxed_bare_face": "each element's outermost atom lies at a depth of 0.0 Å for Br, 1.3 Å for Pb and 2.8 Å for F", "note": "The lattice lengths are the unstrained crystal's, and the bare levels the strained film's.", "hse06_gap_eV": 3.18, "r2scan_rvv10_gap_without_spin_orbit_coupling_eV": 2.93, "spin_orbit_coupling_included": true, "bare_ionisation_energy_eV": 7.61, "bare_electron_affinity_eV": 4.43}, "fit": "3 cells of PbBrF(001) on 2 of Cu₂O(110), with [100] along [001], in 50.8 Å² and 150 atoms; the film is strained by +1.6% and −4.2% in the plane and +2.4% along its normal", "values": {"valence_offset_eV": -2.83, "conduction_offset_eV": -1.6, "work_of_separation_J_per_m2": null, "shortest_distance_across_A": 2.33, "interface_dipole_eV": null, "alignment": "staggered (type II), with the lower conduction edge in PbBrF and the higher valence edge in Cu₂O"}, "standard_errors": {"valence_offset_eV": 0.82, "conduction_offset_eV": 0.82, "work_of_separation_J_per_m2": null, "shortest_distance_across_A": 0.11, "interface_dipole_eV": null}, "definitions": {"valence_offset_eV": "The film's valence edge less the substrate's.", "conduction_offset_eV": "The film's conduction edge less the substrate's.", "work_of_separation_J_per_m2": "The energy to part the interface into two relaxed slabs, with the film still strained.", "shortest_distance_across_A": "The shortest distance between an atom of the substrate and one of the film.", "interface_dipole_eV": "How far joining raises the film's levels against the substrate's, from where a common vacuum level puts them.", "standard_errors": "Rough allowances for tied endings or joined cells, a field in a slab, charge in r²SCAN's bands or a semimetal's gap on the k-mesh. They aren't statistical, and leave out the method's own error."}, "search": ["Cu₂O ends, before relaxing and in one cell of its face, in Cu, Cu₂O₂ at 1.5 Å, Cu₂ at 3.0 Å (the cut goes through a plane of Cu₂, and leaves it partly filled, with Cu)", "PbBrF ends, before relaxing and in one cell of its face, in Br, Pb at 1.2 Å, F₂ at 2.6 Å"], "other_endings": [], "bonding": "shortest distance across 2.33 Å (Br–Cu, the film's atom first); contacts within 1.17 times their covalent radii and 0.7 Å of both atoms' shortest: Br–Cu 3.9 per nm² at 2.33–2.34 Å", "structure": {"cell_A": [[4.24, 0.0, 0.0], [0.0, 11.992, 0.0], [0.0, 0.0, 60.48]], "symbols": "Cu Cu Cu O O Cu Cu Cu Cu O O Cu Cu Cu Cu O O Cu Cu Cu Cu O O Cu Cu Cu Cu O O Cu Cu Cu Cu O O Cu Cu Cu Cu O O Cu Cu Cu Cu O O Cu Cu Cu Cu O O Cu Cu Cu Cu O O Cu Cu Cu Cu O O Cu Cu Cu Cu O O Cu Cu Cu Cu O O Cu Cu Cu Cu O O Cu Cu Cu Cu O O Cu Cu Cu Cu O O Cu Br Pb F F Pb Br Br Pb F F Pb Br Br Pb F F Pb Br Br Pb F F Pb Br Br Pb F F Pb Br Br Pb F F Pb Br Br Pb F F Pb Br Br Pb F F Pb Br Br Pb F F Pb Br", "substrate_atoms": 96, "positions_from_the_learned_potential_A": [[1.82, 3.0, 7.36], [3.36, 4.6, 8.18], [3.36, 1.41, 8.18], [0.05, 3.0, 8.02], [2.24, 0.0, 8.05], [1.14, 0.0, 9.49], [0.92, 3.0, 9.68], [3.24, 1.52, 11.04], [3.24, 4.49, 11.03], [0.05, 0.01, 10.99], [2.15, 3.0, 11.06], [1.06, 3.0, 12.52], [1.06, 0.0, 12.52], [3.18, 4.5, 14.01], [3.18, 1.5, 14.01], [0.0, 3.0, 14.01], [2.12, 0.0, 14.01], [1.06, 0.0, 15.51], [1.06, 3.0, 15.51], [3.18, 1.5, 17.01], [3.18, 4.5, 17.01], [0.0, 0.0, 17.01], [2.12, 3.0, 17.01], [1.06, 3.0, 18.51], [1.06, 0.0, 18.51], [3.18, 4.5, 20.01], [3.18, 1.5, 20.01], [0.0, 3.0, 20.01], [2.12, 0.0, 20.01], [1.06, 0.0, 21.51], [1.06, 3.0, 21.51], [3.18, 1.5, 23.01], [3.18, 4.5, 23.01], [0.0, 0.0, 23.01], [2.12, 3.0, 23.01], [1.06, 3.0, 24.51], [1.06, 0.0, 24.51], [3.19, 4.5, 25.98], [3.19, 1.5, 25.98], [4.24, 3.0, 25.99], [2.13, 0.0, 25.98], [1.02, 0.05, 27.46], [1.02, 2.99, 27.53], [3.09, 1.51, 28.84], [3.09, 4.45, 28.84], [4.2, 0.03, 28.96], [2.05, 2.98, 29.0], [1.45, 6.2, 30.04], [1.82, 9.0, 7.36], [3.36, 10.59, 8.18], [3.36, 7.41, 8.18], [0.05, 9.0, 8.02], [2.24, 6.0, 8.05], [1.14, 6.0, 9.49], [0.92, 8.99, 9.68], [3.24, 7.51, 11.04], [3.24, 10.48, 11.03], [0.05, 6.0, 10.99], [2.15, 9.0, 11.06], [1.06, 8.99, 12.52], [1.06, 6.0, 12.52], [3.18, 10.49, 14.01], [3.18, 7.49, 14.01], [0.0, 8.99, 14.01], [2.12, 6.0, 14.01], [1.06, 6.0, 15.51], [1.06, 8.99, 15.51], [3.18, 7.49, 17.01], [3.18, 10.49, 17.01], [0.0, 6.0, 17.01], [2.12, 8.99, 17.01], [1.06, 8.99, 18.51], [1.06, 6.0, 18.51], [3.18, 10.49, 20.01], [3.18, 7.49, 20.01], [0.0, 8.99, 20.01], [2.12, 6.0, 20.01], [1.06, 6.0, 21.51], [1.06, 8.99, 21.51], [3.18, 7.49, 23.01], [3.18, 10.49, 23.01], [0.0, 6.0, 23.01], [2.12, 8.99, 23.01], [1.06, 8.99, 24.51], [1.06, 6.0, 24.51], [3.19, 10.5, 25.98], [3.2, 7.49, 25.98], [0.01, 9.0, 25.99], [2.13, 6.0, 25.98], [1.01, 5.94, 27.44], [1.08, 8.99, 27.5], [3.2, 7.5, 28.74], [3.21, 10.47, 28.74], [4.19, 5.94, 28.95], [2.18, 8.99, 28.93], [1.45, 11.74, 30.05], [0.33, 8.94, 53.12], [2.45, 6.93, 51.8], [2.45, 8.94, 50.3], [0.34, 6.94, 50.33], [0.33, 8.94, 48.82], [2.45, 6.93, 47.58], [0.33, 8.93, 45.28], [2.45, 6.93, 44.05], [2.45, 8.93, 42.55], [0.33, 6.93, 42.58], [0.33, 8.93, 41.08], [2.45, 6.93, 39.85], [0.33, 8.93, 37.54], [2.45, 6.92, 36.42], [2.44, 8.94, 34.77], [0.34, 6.97, 34.84], [0.38, 8.93, 33.48], [2.44, 6.9, 32.02], [0.33, 4.94, 53.12], [2.45, 2.94, 51.8], [2.45, 4.94, 50.3], [0.34, 2.94, 50.33], [0.33, 4.94, 48.82], [2.45, 2.94, 47.58], [0.33, 4.93, 45.28], [2.45, 2.94, 44.05], [2.45, 4.94, 42.55], [0.33, 2.94, 42.58], [0.33, 4.94, 41.08], [2.45, 2.94, 39.85], [0.33, 4.93, 37.54], [2.45, 2.94, 36.41], [2.46, 4.96, 34.86], [0.34, 2.94, 34.91], [0.32, 4.88, 33.43], [2.46, 2.94, 32.18], [0.33, 0.94, 53.12], [2.45, 10.93, 51.8], [2.45, 0.94, 50.3], [0.34, 10.93, 50.33], [0.33, 0.94, 48.82], [2.45, 10.93, 47.58], [0.33, 0.94, 45.28], [2.45, 10.93, 44.05], [2.45, 0.94, 42.55], [0.33, 10.93, 42.58], [0.33, 0.94, 41.08], [2.45, 10.93, 39.85], [0.33, 0.94, 37.54], [2.45, 10.95, 36.43], [2.45, 0.92, 34.87], [0.33, 10.9, 34.84], [0.32, 0.99, 33.43], [2.43, 10.98, 32.01]], "relaxed_positions_A": [[1.82, 3.0, 7.36], [3.36, 4.6, 8.18], [3.36, 1.41, 8.18], [0.05, 3.0, 8.02], [2.24, 0.0, 8.05], [1.14, 0.0, 9.49], [0.92, 3.0, 9.68], [3.24, 1.52, 11.04], [3.24, 4.49, 11.03], [0.05, 0.01, 10.99], [2.15, 3.0, 11.06], [1.06, 3.0, 12.52], [1.06, 0.0, 12.52], [3.18, 4.5, 14.01], [3.18, 1.5, 14.01], [0.0, 3.0, 14.01], [2.12, 0.0, 14.01], [1.06, 0.0, 15.51], [1.06, 3.0, 15.51], [3.18, 1.5, 17.01], [3.18, 4.5, 17.01], [0.0, 0.0, 17.01], [2.12, 3.0, 17.01], [1.06, 3.0, 18.51], [1.06, 0.0, 18.51], [3.18, 4.5, 20.01], [3.18, 1.5, 20.01], [0.0, 3.0, 20.01], [2.12, 0.0, 20.01], [1.06, 0.0, 21.51], [1.06, 3.0, 21.51], [3.18, 1.5, 23.01], [3.18, 4.5, 23.01], [0.0, 0.0, 23.01], [2.12, 3.0, 23.01], [1.06, 3.0, 24.51], [1.06, 0.0, 24.51], [3.18, 4.5, 25.99], [3.18, 1.49, 25.99], [4.24, 2.99, 26.0], [2.12, -0.0, 26.0], [0.98, 0.05, 27.46], [1.04, 2.99, 27.53], [3.06, 1.51, 28.91], [3.06, 4.46, 28.91], [4.17, 0.04, 28.99], [2.01, 2.99, 29.05], [1.43, 6.2, 30.04], [1.82, 9.0, 7.36], [3.36, 10.59, 8.18], [3.36, 7.41, 8.18], [0.05, 9.0, 8.02], [2.24, 6.0, 8.05], [1.14, 6.0, 9.49], [0.92, 8.99, 9.68], [3.24, 7.51, 11.04], [3.24, 10.48, 11.03], [0.05, 6.0, 10.99], [2.15, 9.0, 11.06], [1.06, 8.99, 12.52], [1.06, 6.0, 12.52], [3.18, 10.49, 14.01], [3.18, 7.49, 14.01], [0.0, 8.99, 14.01], [2.12, 6.0, 14.01], [1.06, 6.0, 15.51], [1.06, 8.99, 15.51], [3.18, 7.49, 17.01], [3.18, 10.49, 17.01], [0.0, 6.0, 17.01], [2.12, 8.99, 17.01], [1.06, 8.99, 18.51], [1.06, 6.0, 18.51], [3.18, 10.49, 20.01], [3.18, 7.49, 20.01], [0.0, 8.99, 20.01], [2.12, 6.0, 20.01], [1.06, 6.0, 21.51], [1.06, 8.99, 21.51], [3.18, 7.49, 23.01], [3.18, 10.49, 23.01], [0.0, 6.0, 23.01], [2.12, 8.99, 23.01], [1.06, 8.99, 24.51], [1.06, 6.0, 24.51], [3.2, 10.5, 26.0], [3.2, 7.49, 26.0], [0.02, 8.99, 26.01], [2.12, 6.0, 26.0], [0.98, 5.94, 27.45], [1.09, 8.99, 27.53], [3.18, 7.51, 28.79], [3.19, 10.46, 28.79], [4.16, 5.94, 28.97], [2.14, 8.99, 29.01], [1.44, 11.74, 30.05], [0.34, 8.94, 53.07], [2.46, 6.94, 51.76], [2.46, 8.94, 50.25], [0.34, 6.94, 50.28], [0.34, 8.94, 48.77], [2.46, 6.94, 47.53], [0.34, 8.94, 45.23], [2.46, 6.94, 44.0], [2.46, 8.94, 42.5], [0.34, 6.94, 42.53], [0.34, 8.94, 41.03], [2.46, 6.94, 39.8], [0.34, 8.94, 37.49], [2.47, 6.93, 36.29], [2.45, 8.94, 34.72], [0.33, 6.97, 34.79], [0.4, 8.94, 33.36], [2.45, 6.9, 32.01], [0.34, 4.94, 53.07], [2.46, 2.94, 51.76], [2.46, 4.94, 50.25], [0.34, 2.94, 50.28], [0.34, 4.94, 48.77], [2.46, 2.94, 47.53], [0.34, 4.94, 45.23], [2.46, 2.94, 44.0], [2.46, 4.94, 42.5], [0.34, 2.94, 42.53], [0.34, 4.94, 41.03], [2.46, 2.94, 39.8], [0.34, 4.94, 37.49], [2.46, 2.94, 36.28], [2.46, 4.96, 34.8], [0.35, 2.94, 34.83], [0.36, 4.89, 33.32], [2.48, 2.94, 32.14], [0.34, 0.95, 53.07], [2.46, 10.94, 51.76], [2.46, 0.95, 50.25], [0.34, 10.94, 50.28], [0.34, 0.95, 48.77], [2.46, 10.94, 47.53], [0.34, 0.94, 45.23], [2.46, 10.94, 44.0], [2.46, 0.94, 42.5], [0.34, 10.94, 42.53], [0.34, 0.94, 41.03], [2.46, 10.94, 39.8], [0.34, 0.94, 37.49], [2.47, 10.95, 36.29], [2.46, 0.92, 34.8], [0.33, 10.9, 34.79], [0.35, 0.99, 33.32], [2.45, 10.98, 32.01]], "largest_force_eV_per_A": 0.035}, "notes_on_the_results": {"warnings": ["Alone, the slab of Cu₂O has states deep in its gap, as a face that isn't fully reconstructed does. Its bare levels, the dipole and the work may therefore be far from a real surface's, and so may the line-up where the crystals hardly bond.", "In r²SCAN's narrower gaps the two crystals' bands overlap, so charge that passes between them may make the offsets too small.", "Alone, the slab of Cu₂O has rearranged, moving an atom of Cu by 2.1 Å. Its bare levels are that slab's, and the work is measured against it.", "The two joined cells are within 0.1 J/m² of each other, so either may form. The standard errors allow half of the differences between their values.", "The comparison with measurements had each search's own bare slabs and joined cell, so it doesn't test a work that is found this way.", "The comparison with measurements had no search of the whole zone, and took every spin–orbit shift from r²SCAN, so it doesn't test how the edges of PbBrF are found here."], "why_null": "Values of bare_ionisation_energy_eV, bare_electron_affinity_eV, work_of_separation_J_per_m2 and interface_dipole_eV that aren't known to be sound are left out."}, "run_times": ["structure search with the learned potential PET-MAD and D3 (150 atoms): 427 s on 16 vCPUs (AMD EPYC).", "r²SCAN+rVV10 potentials and edges of a bulk crystal in our DFT code, 2 runs (6 atoms): 6 s each on 16 vCPUs (AMD EPYC).", "HSE06 band edges of a bulk crystal in our DFT code, 2 runs (6 atoms): 7 to 9 s each on 16 vCPUs (AMD EPYC).", "r²SCAN+rVV10 relaxation of a slab in our DFT code, 3 runs (54 to 150 atoms): 61 to 478 s each on 16 vCPUs (AMD EPYC).", "r²SCAN+rVV10 single point of a slab in our DFT code, 3 runs (54 to 150 atoms): 31 to 354 s each on 16 vCPUs (AMD EPYC).", "r²SCAN+rVV10 single point of the table's slab in our DFT code (96 atoms): 147 s on 16 vCPUs (AMD EPYC).", "r²SCAN+rVV10 single point of a slab in our DFT code, 3 runs (96 to 150 atoms): 117 to 161 s each on 16 vCPUs (AMD EPYC, Intel Xeon).", "r²SCAN+rVV10 single point of a slab in our DFT code (54 atoms): 54 s on 8 vCPUs (AMD EPYC).", "potentials and band edges of a bulk crystal in our DFT code, in r²SCAN+rVV10, 2 runs (6 atoms): 5 to 7 s each on 16 vCPUs (Intel Xeon).", "search of a film's placings with the learned potential PET-MAD and D3 (150 atoms): 138 s on 16 vCPUs (AMD EPYC).", "r²SCAN+rVV10 relaxation of a slab in our DFT code (150 atoms): 1,323 s on 32 vCPUs (Intel Xeon).", "HSE06 band edges of Cu₂O, at listed points and over the zone, in our DFT code (6 atoms): 9 s on 16 vCPUs (AMD EPYC).", "HSE06 band edges of PbBrF, at listed points and over the zone, in our DFT code (6 atoms): 11 s on 16 vCPUs (AMD EPYC).", "HSE06 band edges of PbBrF over the zone, without and with spin–orbit coupling, each started from r²SCAN, in our DFT code (6 atoms): 114 s on 16 vCPUs (Intel Xeon)."]}